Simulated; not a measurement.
{"property": "nucleation of a metal on a surface: a small cluster", "metal": "Ni", "atoms": 3, "substrate": "bare InP(110)", "series": ["Ni clusters on bare InP(110), by the number of atoms", "Clusters of 3 atoms on bare InP(110), by the metal", "Clusters of 3 Ni atoms, by the substrate"], "slab": "The slab was cut from the bulk crystal, with 5 atomic layers and a bare, relaxed back. The lowest 2 are held. Its cell has 60 atoms.", "method": "Plane-wave PAW DFT, with a dipole correction, a 2×2 k-mesh shifted off Γ and 0.03 eV of Gaussian smearing, from which the energies are extrapolated to none. r²SCAN+rVV10 (cutoff 510 eV) chose the structures. PBEsol (420 eV) and rev-vdW-DF2 (420 eV) relaxed those again wherever they give a value, with no wider search. All are on r²SCAN+rVV10's lattice. In the DFT code each final energy had a search for lower electronic states with collinear spins, which doesn't try every magnetic order. There is no spin–orbit, zero-point or thermal term, and no vibrations were calculated. The free atom is in each method's lowest state, which needn't be the real atom's.", "search": "The learned potentials PET-MAD-S v1.6.0 and PET-OMat-S v1.0.0 (with D3) and a third one relaxed 594 random, grown and altered starts, some of them as deep as the lone adatom, and any that split or came within 4.3 Å of its periodic image was dropped. r²SCAN+rVV10 at 450 eV on a 1×1 k-mesh shifted off Γ began to relax 12 of their low structures, and went on with 2, of which 1 had the full settings. A potential also chose some of the relaxations' steps, but every structure here ends on DFT's own forces (at most 0.06 eV/Å, or 0.08 in the other relaxed methods). The lone adatom was relaxed from a structure that another search had found.", "definitions": "On the learned potentials most of this metal's clusters break bonds of this surface, so flat and heaped ones aren't compared. The energies are of the lowest structure that was met by relaxing clusters onto the surface, and include any reaction, so the binding against free atoms is only a lower bound. A positive binding is a gain.", "known_errors": "This method missed our own marks against measurements. In r²SCAN+rVV10, dimers' binding on metals had a median error of 47% (0.09 eV; always guessing the measured median gives 34%), too strong in 6 of 14, with the right sign in 10 of 11 changes over 0.1 eV. Lone atoms' binding, nearly all on metals, had a median error of 26% (0.53 eV; always guessing the measured median gives 15%), too strong in 21 of 26, with the right sign in 48 of 62 changes over 0.1 eV. Whether the flat cluster of six is the lower gave the observed wetting in 50 of 59 pairs, and wrongly said 'wets' in 9 and 'does not wet' in 0, while guessing that metals alone are wetted gets 50. No nitride, silica or passivated face was among these. A search of twice the effort from another seed, on 5 random pairs of this sort, ended over 0.1 eV lower for 3 of 10 structures and as much higher for 1 (by at most 0.6 eV, or 4% of that one's binding against free atoms).", "doubts": ["Some of these results are doubtful; see the notes after them."], "energies_eV": {"binding per atom, against lone adatoms": {"r²SCAN+rVV10": 0.52, "PBEsol": 0.51, "rev-vdW-DF2": 0.65}, "energy per atom over the bulk metal": {"r²SCAN+rVV10": 0.56, "PBEsol": 0.27, "rev-vdW-DF2": 0.31}, "binding per atom, against free atoms": {"r²SCAN+rVV10": 4.29, "PBEsol": 5.19, "rev-vdW-DF2": 4.56}}, "agreement_on_the_sign": {"binding per atom, against lone adatoms": "all 3 methods agree"}, "structures_in_r²SCAN+rVV10": {"surface_cell_ang": [[12.49, 0.0], [0.0, 11.77]], "lowest": {"shape": "planar", "distances_between_neighbours_ang": [2.45, 2.45], "each_atom's_nearest_in_the_slab_ang": ["P 2.16, P 2.16, P 2.18", "P 2.26, P 2.32, P 2.32, In 2.57", "P 2.27, P 2.32, P 2.32, In 2.57, In 2.60"], "heights_over_the_clean_slab's_highest_atom_but_H_ang": [-0.6, -1.45, -1.45], "slab_bonds_parted": {"In–P": 2}, "largest_move_of_a_slab_atom_but_H_ang": 2.72, "bader_charge_e": 0.17, "atoms'_Hirshfeld_moments_muB": [0.0, 0.2, -0.2], "moment_of_the_cell_muB": 0.0, "highest_filled_and_lowest_empty_level_on_the_mesh_from_the_vacuum_eV": [-4.13, -3.79], "binding_within_the_cluster_lifted_off_and_frozen_eV": 3.66, "binding_of_that_frozen_cluster_to_the_slab_eV": 9.2, "distance_to_its_periodic_image_ang": 8.3, "atoms_from_its_middle_ang": ["Ni 0.00 0.65 0.57", "Ni 2.08 -0.33 -0.28", "Ni -2.08 -0.32 -0.28"], "nearest_slab_atoms_ang": ["P -1.89 1.59 1.02", "P 1.90 1.59 1.02", "P 0.00 -0.88 -0.98", "P -4.09 -1.13 -1.12", "P 4.09 -1.13 -1.12", "In 2.00 -2.77 -1.07", "In -1.99 -2.77 -1.08", "In -4.26 0.75 0.65", "In 4.26 0.75 0.64", "In -0.01 -1.46 2.12"]}}, "lone_adatom": {"binding_against_the_free_atom_eV": {"r²SCAN+rVV10": 3.77, "PBEsol": 4.68, "rev-vdW-DF2": 3.91}, "in_r²SCAN+rVV10": {"each_atom's_nearest_in_the_slab_ang": ["P 2.19, P 2.29, In 2.44"], "heights_over_the_clean_slab's_highest_atom_but_H_ang": [-2.32], "largest_move_of_a_slab_atom_but_H_ang": 0.3, "bader_charge_e": -0.11, "atoms'_Hirshfeld_moments_muB": [0.0], "moment_of_the_cell_muB": 0.0, "highest_filled_and_lowest_empty_level_on_the_mesh_from_the_vacuum_eV": [-4.97, -3.84]}}, "free_atom's_unpaired_electrons": {"r²SCAN+rVV10": 2.0, "PBEsol": 2.0, "rev-vdW-DF2": 2.0, "HSE06+D3(BJ)": 2.0}, "bulk_metal_cohesive_energy_eV": {"r²SCAN+rVV10": 4.85, "PBEsol": 5.46, "rev-vdW-DF2": 4.88}, "clean_slab_in_r²SCAN+rVV10": {"band_edges_from_the_vacuum_on_a_2x2_mesh_through_Gamma_eV": [-5.41, -4.07]}, "other_runs": "Those of the lone adatom, the clean slab and the other references are in this pair's record of two atoms, and each smaller cluster's in its own.", "notes_on_the_results": {"doubts": ["The lone adatom lies 2.3 Å below the slab's highest atom but H, and so in the surface or a hollow of it.", "An atom of the lowest cluster of 2 lies 1.6 Å below the slab's highest atom but H, and so in the surface or a hollow of it.", "An atom of the lowest cluster lies 1.4 Å below the slab's highest atom but H, and so in the surface or a hollow of it.", "On the learned potentials, bonds of the slab parted under 72% of the clusters of four that were let down on it. Such structures are many, so a lower one may well have been missed, for the lone adatom too.", "The program questioned the state or energy of the free atom in rev-vdW-DF2 (unfinished_search)."]}, "run_times": ["relaxations with a learned potential, and not DFT, 2 runs (63 atoms): 3 to 11 s each on one shared H100.", "search for a cluster's structures on the learned potential PET-MAD-S v1.6.0 (63 atoms): 939 s on 8 vCPUs (AMD EPYC).", "search for a cluster's structures on the learned potential PET-OMat-S v1.0.0 (63 atoms): 802 s on 8 vCPUs (AMD EPYC).", "r²SCAN+rVV10 points of a first look at a cluster, in the DFT code, 5 runs (63 atoms): 164 to 257 s each on 8 vCPUs (AMD EPYC 9755).", "r²SCAN+rVV10 points of a first look at a cluster (first steps chosen on PET-MAD-S v1.6.0, corrected to them), in the DFT code (63 atoms): 151 s on 8 vCPUs (AMD EPYC 9755).", "r²SCAN+rVV10 points of a first look at a cluster (first steps chosen on PET-OMat-S v1.0.0, corrected to them), in the DFT code, 2 runs (63 atoms): 182 to 372 s each on 8 vCPUs (AMD EPYC 9755).", "r²SCAN+rVV10 points that relax a cluster (first steps chosen on PET-MAD-S v1.6.0, corrected to them), in the DFT code (63 atoms): 555 s on 8 vCPUs (AMD EPYC 9755).", "r²SCAN+rVV10 points that relax a cluster, with the search for lower states (first steps chosen on PET-MAD-S v1.6.0, corrected to them), in the DFT code (63 atoms): 381 s on 16 vCPUs (AMD EPYC).", "search for a cluster's structures at the lone adatom's depth, on the learned potential PET-MAD-S v1.6.0 (63 atoms): 114 s on 16 vCPUs (AMD EPYC).", "search for a cluster's structures at the lone adatom's depth, on the learned potential PET-OMat-S v1.0.0 (63 atoms): 86 s on 16 vCPUs (AMD EPYC).", "r²SCAN+rVV10 points of a first look at a cluster (first steps chosen on PET-MAD-S v1.6.0, corrected to them), in the DFT code, 2 runs (63 atoms): 18 to 34 s each on one H100.", "r²SCAN+rVV10 points of a first look at a cluster (first steps chosen on PET-OMat-S v1.0.0, corrected to them), in the DFT code, 2 runs (63 atoms): 19 to 24 s each on one H100.", "r²SCAN+rVV10 points that relax a cluster (first steps chosen on PET-OMat-S v1.0.0, corrected to them), in the DFT code (63 atoms): 24 s on one H100.", "PBEsol points that relax a cluster, with the search for lower states (first steps chosen on PET-MAD-S v1.6.0, corrected to them), in the DFT code (63 atoms): 211 s on 16 vCPUs (AMD EPYC).", "rev-vdW-DF2 points that relax a cluster, with the search for lower states (first steps chosen on PET-MAD-S v1.6.0, corrected to them), in the DFT code (63 atoms): 405 s on 16 vCPUs (Intel Xeon).", "r²SCAN+rVV10 single points of a cluster lifted off its slab, with the search for lower states, in the DFT code (3 atoms): 839 s on 8 vCPUs (AMD EPYC 9755)."]}